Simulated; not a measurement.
{"series": "Ordered monolayers: Si–H* + R–CH=CH₂ → Si–CH₂CH₂R*; Si(111), with one H on each top Si atom; 5.21 molecules per nm²", "what_changes": "the tail", "about": "These values are gathered from the members' own records, and the series may have further members that aren't given here. A pair of members is compared in the methods that have both. The methods disagree on it if two put it in opposite orders, each by more than any stated margin, and it's otherwise too close to tell if one is within that margin. Signs are counted likewise. A percentage is null where the mean size is within the margin. Agreement between methods doesn't show that they're right.", "quantities": [{"quantity": "the energy of the equation, per molecule, in eV", "methods_and_checks": ["Plane-wave PAW DFT in VASP 6.6.1, at 0 K with no vibrations. rev-vdW-DF2 relaxed the structures, and r²SCAN+rVV10, optB88-vdW and BEEF-vdW are single points on those. These calculations missed our marks against measured monolayers, as their changes of work function are off by 69 to 87%, mostly too negative, and their energies are unchecked. A second, harder search of 55 random layers found a packing over 0.1 eV lower for 3 of them, by up to 0.3 eV (16%). It moved their changes of work function, which depend strongly on the packing, by about 0.14 eV (12%) on average, and by up to 1.6 eV."], "members": [{"member": "R = ethyl", "rev-vdW-DF2": -1.48, "r²SCAN+rVV10": -1.57, "optB88-vdW": -1.55, "BEEF-vdW": -1.13}, {"member": "R = butyl", "rev-vdW-DF2": -1.64, "r²SCAN+rVV10": -1.74, "optB88-vdW": -1.79, "BEEF-vdW": -1.23}, {"member": "R = phenyl", "rev-vdW-DF2": -1.4, "r²SCAN+rVV10": -1.51, "optB88-vdW": -1.53, "BEEF-vdW": -0.86}, {"member": "R = benzyl", "rev-vdW-DF2": -1.41, "r²SCAN+rVV10": -1.52, "optB88-vdW": -1.57, "BEEF-vdW": -0.84}, {"member": "R = octyl", "rev-vdW-DF2": -1.98, "r²SCAN+rVV10": -2.08, "optB88-vdW": -2.27, "BEEF-vdW": -1.44}, {"member": "R = 11-aminoundecyl", "rev-vdW-DF2": -2.38, "r²SCAN+rVV10": -2.52, "optB88-vdW": -2.82, "BEEF-vdW": -1.69}, {"member": "R = undec-10-enyl", "rev-vdW-DF2": -2.21, "r²SCAN+rVV10": -2.33, "optB88-vdW": -2.6, "BEEF-vdW": -1.58}, {"member": "R = undecyl", "rev-vdW-DF2": -2.23, "r²SCAN+rVV10": -2.35, "optB88-vdW": -2.63, "BEEF-vdW": -1.57}, {"member": "R = biphenyl-4-yl", "rev-vdW-DF2": -1.66, "r²SCAN+rVV10": -1.78, "optB88-vdW": -1.94, "BEEF-vdW": -0.92}, {"member": "R = dodecyl", "rev-vdW-DF2": -2.32, "r²SCAN+rVV10": -2.45, "optB88-vdW": -2.76, "BEEF-vdW": -1.64}, {"member": "R = octadecyl", "rev-vdW-DF2": -2.84, "r²SCAN+rVV10": -2.99, "optB88-vdW": -3.5, "BEEF-vdW": -1.93}], "agreement": {"margin": 0.1, "all methods": {"on_each_member's_sign": {"agree": 11, "disagree": 0}, "on_each_pair's_order": {"agree": 43, "disagree": 2, "too_close_to_tell": 10}}, "r²SCAN+rVV10 against rev-vdW-DF2": {"on_each_member's_sign": {"agree": 11, "disagree": 0}, "on_each_pair's_order": {"agree": 48, "disagree": 0, "too_close_to_tell": 7}, "mean_difference": -0.117, "mean_absolute_difference_as_percent_of_the_mean_size": 6.0, "mean_absolute_difference_in_changes_between_members_as_percent_of_their_mean_size": 3.8}, "optB88-vdW against rev-vdW-DF2": {"on_each_member's_sign": {"agree": 11, "disagree": 0}, "on_each_pair's_order": {"agree": 48, "disagree": 0, "too_close_to_tell": 7}, "mean_difference": -0.31, "mean_absolute_difference_as_percent_of_the_mean_size": 15.8, "mean_absolute_difference_in_changes_between_members_as_percent_of_their_mean_size": 36.9}, "BEEF-vdW against rev-vdW-DF2": {"on_each_member's_sign": {"agree": 11, "disagree": 0}, "on_each_pair's_order": {"agree": 43, "disagree": 1, "too_close_to_tell": 11}, "mean_difference": 0.611, "mean_absolute_difference_as_percent_of_the_mean_size": 31.2, "mean_absolute_difference_in_changes_between_members_as_percent_of_their_mean_size": 32.2}}}, {"quantity": "the change of work function, in eV", "methods_and_checks": ["Plane-wave PAW DFT in VASP 6.6.1, at 0 K with no vibrations. rev-vdW-DF2 relaxed the structures, and r²SCAN+rVV10, optB88-vdW and BEEF-vdW are single points on those. These calculations missed our marks against measured monolayers, as their changes of work function are off by 69 to 87%, mostly too negative, and their energies are unchecked. A second, harder search of 55 random layers found a packing over 0.1 eV lower for 3 of them, by up to 0.3 eV (16%). It moved their changes of work function, which depend strongly on the packing, by about 0.14 eV (12%) on average, and by up to 1.6 eV."], "members": [{"member": "R = ethyl", "rev-vdW-DF2": -0.91, "r²SCAN+rVV10": -0.91, "optB88-vdW": -0.91, "BEEF-vdW": -0.91}, {"member": "R = butyl", "rev-vdW-DF2": -0.92, "r²SCAN+rVV10": -0.92, "optB88-vdW": -0.92, "BEEF-vdW": -0.92}, {"member": "R = phenyl", "rev-vdW-DF2": -0.72, "r²SCAN+rVV10": -0.7, "optB88-vdW": -0.72, "BEEF-vdW": -0.73}, {"member": "R = benzyl", "rev-vdW-DF2": -0.76, "r²SCAN+rVV10": -0.75, "optB88-vdW": -0.76, "BEEF-vdW": -0.76}, {"member": "R = octyl", "rev-vdW-DF2": -0.92, "r²SCAN+rVV10": -0.92, "optB88-vdW": -0.92, "BEEF-vdW": -0.92}, {"member": "R = 11-aminoundecyl", "rev-vdW-DF2": -1.81, "r²SCAN+rVV10": -1.83, "optB88-vdW": -1.81, "BEEF-vdW": -1.78}, {"member": "R = undec-10-enyl", "rev-vdW-DF2": -0.58, "r²SCAN+rVV10": -0.57, "optB88-vdW": -0.58, "BEEF-vdW": -0.58}, {"member": "R = undecyl", "rev-vdW-DF2": -0.85, "r²SCAN+rVV10": -0.86, "optB88-vdW": -0.85, "BEEF-vdW": -0.85}, {"member": "R = biphenyl-4-yl", "rev-vdW-DF2": -0.69, "r²SCAN+rVV10": -0.67, "optB88-vdW": -0.7, "BEEF-vdW": -0.71}, {"member": "R = dodecyl", "rev-vdW-DF2": -0.93, "r²SCAN+rVV10": -0.93, "optB88-vdW": -0.93, "BEEF-vdW": -0.93}, {"member": "R = octadecyl", "rev-vdW-DF2": -0.94, "r²SCAN+rVV10": -0.94, "optB88-vdW": -0.94, "BEEF-vdW": -0.94}], "agreement": {"margin": 0.3, "all methods": {"on_each_member's_sign": {"agree": 11, "disagree": 0}, "on_each_pair's_order": {"agree": 15, "disagree": 0, "too_close_to_tell": 40}}, "r²SCAN+rVV10 against rev-vdW-DF2": {"on_each_member's_sign": {"agree": 11, "disagree": 0}, "on_each_pair's_order": {"agree": 15, "disagree": 0, "too_close_to_tell": 40}, "mean_difference": 0.00273, "mean_absolute_difference_as_percent_of_the_mean_size": 0.9, "mean_absolute_difference_in_changes_between_members_as_percent_of_their_mean_size": null}, "optB88-vdW against rev-vdW-DF2": {"on_each_member's_sign": {"agree": 11, "disagree": 0}, "on_each_pair's_order": {"agree": 15, "disagree": 0, "too_close_to_tell": 40}, "mean_difference": -0.000909, "mean_absolute_difference_as_percent_of_the_mean_size": 0.1, "mean_absolute_difference_in_changes_between_members_as_percent_of_their_mean_size": null}, "BEEF-vdW against rev-vdW-DF2": {"on_each_member's_sign": {"agree": 11, "disagree": 0}, "on_each_pair's_order": {"agree": 15, "disagree": 0, "too_close_to_tell": 40}, "mean_difference": 0.0, "mean_absolute_difference_as_percent_of_the_mean_size": 0.6, "mean_absolute_difference_in_changes_between_members_as_percent_of_their_mean_size": null}}}]}